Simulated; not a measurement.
{"series": "Paramagnetic pairs with N on a site of Ge in germanium, at the charge -2", "what_changes": "its partner (a small v is a vacancy)", "about": "These values are gathered from the members' own records, and the series may have further members that aren't given here. A pair of members is compared in the methods that have both. The methods disagree on it if two put it in opposite orders, each by more than any stated margin, and it's otherwise too close to tell if one is within that margin. Signs are counted likewise. A percentage is null where the mean size is within the margin. Agreement between methods doesn't show that they're right.", "quantities": [{"quantity": "the principal hyperfine coupling of ⁷³Ge, for the shell and along the axis where it's largest in HSE06, in MHz", "methods_and_checks": ["These are calculated by DFT in VASP, in HSE06, a dielectric-dependent PBE0, r²SCAN and PBEsol, all at HSE06's static structure, with no spin–orbit coupling. Even in the hybrids, a small isotropic part can be off by tens of per cent or more for that reason, as each record's tests on radicals show. Each cell has one k-point. For the same spin density a coupling goes as 1/S. Against measured couplings, HSE06's median error in size was 7% for nuclei other than transition-metal guests' own, which passed our check, and 39% for those, which missed it: d³ and d⁵ ions were too small, and the d⁷ and d⁸ ions of Co, Ni and Cu too large."], "members": [{"member": "C_Ge, S = 1/2", "note": "its spin is spread widely. In PBEsol this coupling differs between the one k-point and a mesh by 15% of the larger.", "HSE06": -223.0, "DD-PBE0": -166.0, "r²SCAN": -193.0, "PBEsol": -137.0}, {"member": "v_Ge, S = 1/2", "note": "its one k-point may be rough; its spin is spread widely. In PBEsol this coupling differs between the one k-point and a mesh by 22% of the larger.", "HSE06": -206.0, "DD-PBE0": -163.0, "r²SCAN": -186.0, "PBEsol": -139.0}], "agreement": {"margin": 1.0, "all methods": {"on_each_member's_sign": {"agree": 2, "disagree": 0}, "on_each_pair's_order": {"agree": 0, "disagree": 1}}, "DD-PBE0 against HSE06": {"on_each_member's_sign": {"agree": 2, "disagree": 0}, "on_each_pair's_order": {"agree": 1, "disagree": 0}, "mean_difference": 50.0, "mean_absolute_difference_as_percent_of_the_mean_size": 23.3, "mean_absolute_difference_in_changes_between_members_as_percent_of_their_mean_size": 82.4}, "r²SCAN against HSE06": {"on_each_member's_sign": {"agree": 2, "disagree": 0}, "on_each_pair's_order": {"agree": 1, "disagree": 0}, "mean_difference": 25.0, "mean_absolute_difference_as_percent_of_the_mean_size": 11.7, "mean_absolute_difference_in_changes_between_members_as_percent_of_their_mean_size": 58.8}, "PBEsol against HSE06": {"on_each_member's_sign": {"agree": 2, "disagree": 0}, "on_each_pair's_order": {"agree": 0, "disagree": 1}, "mean_difference": 76.5, "mean_absolute_difference_as_percent_of_the_mean_size": 35.7, "mean_absolute_difference_in_changes_between_members_as_percent_of_their_mean_size": 111.8}}}]}